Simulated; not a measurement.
{"property": "local vibrational modes of a defect", "host": "wurtzite BeO", "formula": "BeO", "defect": "B on a site of Be paired with a vacancy of Be", "symbol": "B_Be–v_Be", "charge": "-1", "space_group_of_the_host": "P6_3mc", "series": ["Local modes of B on a site of Be paired with another defect, in wurtzite BeO", "Local modes of B_Be–v_Be in wurtzite BeO, by charge", "Local modes of B_Be–v_Be(-1) across hosts"], "method": "Every value is calculated by DFT, and not measured, in the plane-wave PAW program VASP 6.6.1, and is in the meta-GGA r²SCAN unless it's under another method's name. The cell has 104 sites, on the lattice of r²SCAN in our DFT code, with one mean-value k-point, a cutoff of 500 eV and the PAW files B_GW, Be and O_GW_new. Its charge has a uniform background, and its forces no correction for that. Each run began with a rough one in PBEsol, from neutral atoms, whose mismatch in charge can set off a BRMIX warning there. The form and spin that it starts from were the lowest at this charge in HSE06, in a search of many sites, shapes and spins in our DFT code, on an earlier build, in which this charge is stable for some Fermi levels. That leaves out states whose carrier spreads into the host's bands. Such a search misses a lower form in about 4% of cases. r²SCAN relaxed that start, and moved the light atom (B#1) by ±0.02 Å along three axes. The other force constants began as the perfect supercell's in r²SCAN, with guessed springs for new bonds. Those that a local mode needs were then calculated, by further moves along it, until at least 95% of it lay along calculated moves. That analysis is by our own code. To compare methods, the screened hybrid HSE06 and the GGAs PBEsol and RPBE were each set to relax the defect in that cell, and to move it there along the highest of those modes, up to three (only the highest of a degenerate set), allowing for a small change in their shape. All keep that one lattice. Each method's own would change its values. There is no dispersion term, spin–orbit coupling, temperature or zero-point expansion of the lattice.", "lab_check": "For modes of heavier atoms, r²SCAN passed a check against 45 measured lines in semiconductors, with none in an oxide. It found no mode for one. Its harmonic values of the rest were 2.0% off on average and 9% at worst, and its changes between defects in one host were 8% off, with the right sign in 269 of the 270 that were over 3%. HSE06 was about 2% off, and PBEsol and RPBE 3 to 4% too low. Over both H and heavier atoms, 45 isotope shifts were 4.6% off. Most of the measured lines were read in abstracts, reviews and tables, and no mode in a gap of the host's bands was among them.", "known_error": "In 95 defects in oxides, nitrides and other crystals with wide gaps, a cell of about twice this size changed local modes by 0.5% on average and 2.6% at most, but for one that relaxed otherwise. A 2×2×2 k-mesh changed those of about 120 defects by 0.2% on average and 3% at most. Harder PAW files at 950 eV changed 115 defects' modes by 0.5% on average and 7% at most. Moving every atom changed three defects' by at most 0.2%. A mode near a band's edge can count as local in one cell and not in another, and one can be missed if it's weakly localised, above all in a gap, or if it lies mostly on a displaced neighbour. Under 1,000 cm⁻¹ HSE06's values, which come from its forces, are now and then rough. ", "definitions": "A local mode here lies outside the perfect crystal's phonon bands (over 1% above their top, or in a gap and 2.5% clear of them), and has at least 30% of its kinetic energy on the light atoms and their neighbours. The defect's other atoms may have modes of their own, which are given apart, and only where they were calculated and lie over 2% above the bands. The point group is that of the atoms within about 3 Å of the defect, to 0.05 Å. Modes that it makes degenerate are given as one, at their mean, since the cell's shape and its k-points can split them, and can lower the point group too. Wavenumbers are harmonic unless they're called anharmonic, and are for each element's commonest isotope. Whether a mode shows in infrared absorption or Raman scattering isn't calculated. A light atom's force constants and own wavenumbers are with every other atom held, along its three principal axes, and aren't lines of a spectrum. Its quartiles are those of the wavenumbers among which its kinetic energy along that axis is shared once all atoms move. Inside the host's bands these are rough, since they rest mostly on the perfect crystal's force constants, and are no sharp lines. A small v is a vacancy.", "structure_in_r²SCAN": {"shape": "One B lies on a 4-fold site of Be, with 4 O at 1.42 to 1.55 Å. A 4-fold site of Be is empty, 2.66 Å from the B.", "point_group": "Cs", "atoms_Å": {"B#1": "0.000 0.000 0.000", "O#2": "0.114 -0.063 1.413", "O#3": "-1.236 0.716 -0.526", "O#4": "-0.010 -1.432 -0.565", "O#5": "1.237 0.733 -0.569"}, "largest_force_left_eV/Å": 0.006}, "electrons_in_r²SCAN": {"net_spin_μB": 0, "least_gap_within_one_spin_at_the_k_point_eV": 8.01, "energies_of_other_net_spins_above_it_unrelaxed_eV": {"2 μB": 8.42}}, "top_of_the_host's_phonon_bands_in_r²SCAN": "1090 cm⁻¹, from the force constants of a perfect cell of 224 sites. Those lack the long-range field of the longest longitudinal optical waves, which may lie higher, or in a gap. Without that field a gap among the optical bands can also close, and a mode in it then isn't listed.", "local_modes": [{"r²SCAN_wavenumber_cm⁻¹": 1140, "degeneracy": 1, "lies": "5% above the host's phonon bands, but so near them that the longest longitudinal optical waves, which the cell lacks, may reach it", "motion": "It mainly stretches O#2–B#1.", "shares_of_its_kinetic_energy": {"B#1": 0.51, "O#2": 0.17}, "moves_for_a_longest_of_1": {"B#1": "-0.16 0.09 -0.98", "O#2": "0.05 -0.03 0.47", "O#3": "-0.01 0.01 0.11", "O#4": "0.02 -0.05 0.11", "O#5": "0.06 0.01 0.11"}, "changes_of_bonds_with_those_moves": {"B#1–O#2": 1.47, "B#1–O#3": -0.54, "B#1–O#4": -0.27, "B#1–O#5": -0.27}, "direction_of_B#1's_move": "11° from the c axis", "isotopes_in_r²SCAN": [{"change": "¹⁰B in place of ¹¹B at B#1", "wavenumber_cm⁻¹": 1170, "shift_cm⁻¹": 30.1}, {"change": "¹⁸O in place of ¹⁶O at O#2", "wavenumber_cm⁻¹": 1130, "shift_cm⁻¹": -10.1}], "by_method_cm⁻¹": {"r²SCAN": 1140, "HSE06": 1152, "PBEsol": 1130, "RPBE": 1129}, "methods'_range_as_%_of_their_mean": 2.0}], "light_atoms_in_r²SCAN": [{"atom": "B#1", "neighbours_Å": {"O#2": 1.418, "O#3": 1.522, "O#4": 1.539, "O#5": 1.546}, "principal_axes": [{"axis": "0.17 -0.08 0.98", "force_constant_eV/Å²": 36.9, "own_wavenumber_cm⁻¹": 955, "quartiles_cm⁻¹": [690, 1140, 1140]}, {"axis": "-0.04 0.99 0.09", "force_constant_eV/Å²": 24.2, "own_wavenumber_cm⁻¹": 773, "quartiles_cm⁻¹": [630, 730, 930]}, {"axis": "0.98 0.06 -0.17", "force_constant_eV/Å²": 23.7, "own_wavenumber_cm⁻¹": 765, "quartiles_cm⁻¹": [630, 720, 920]}]}], "bonds_by_method_Å": {"B#1–O#2": {"r²SCAN": 1.418, "HSE06": 1.419, "PBEsol": 1.421, "RPBE": 1.424}}, "host_crystal": {"primitive_cell_Å": ["2.6907 0.0000 0.0000", "-1.3454 2.3303 0.0000", "0.0000 0.0000 4.3706"], "supercell_matrices": {"104 sites": [[-1, -4, 0], [-3, 1, 0], [-1, -2, -2]]}}, "run_times": ["r²SCAN relaxation, force constants and local modes, in VASP, in the small cell (103 atoms): 1,026 s on 16 vCPUs (Intel Xeon).", "HSE06 relaxation and displacements, in VASP, in the small cell (103 atoms): 1,816 s on 16 vCPUs (AMD EPYC).", "PBEsol relaxation and displacements, in VASP, in the small cell (103 atoms): 262 s on 16 vCPUs (AMD EPYC).", "RPBE relaxation and displacements, in VASP, in the small cell (103 atoms): 185 s on 16 vCPUs (Intel Xeon).", "r²SCAN single point at another spin, in VASP, in the small cell (103 atoms): 353 s on 16 vCPUs (AMD EPYC)."]}